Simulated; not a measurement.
{"material": "F-43m TaRuSb(110) on I-42d CuInTe₂(110)", "family": "junctions of semiconductors and insulators", "design": {"substrate": "CuInTe2", "film": "TaRuSb", "fit": 1}, "method": "One abrupt interface between two stoichiometric slabs in vacuum, at 0 K, with the film strained to the substrate. Indices are on the axes of each space group's standard setting. Each crystal was relaxed beforehand in r²SCAN+rVV10 in VASP. The learned potential PET-MAD ranked its faces and endings, and with D3 chose the arrangement, and but for magnetic metals and some other magnets set the film's thinning and inner displacements and each slab's far face, which DFT holds as they are. r²SCAN+rVV10 in our DFT code (PAW, 480 eV, dipole correction) relaxed up to 6 Å on each side of the interface, and the same atoms of each slab alone, for up to three pairs of endings. The values are those of the pair with the highest work of separation less the cost of its two cuts, which is the potential's less what the bare slabs gain in DFT. Band edges are those of the unstrained bulk crystals in HSE06, plus any spin–orbit shift from r²SCAN in VASP, lined up by the atoms' potentials in each slab's middle, and followed to the interface along any field there.", "check_against_measurements": {"summary": "The valence offsets were compared with published measurements on 103 pairs, whatever face was measured, and the conduction offsets on 40, many of them derived from measured gaps. They were 0.91 and 0.93 eV off (root mean square). Half of the valence offsets were within 0.38 eV, but 19 missed by over 1 eV, and the worst by 3.9 eV. Sorted afterwards, those with a face that is said to be made neutral by a partly filled plane, or with a warning of a field, did no better than predicting no change, and those with a gap of over 6 eV were about 1.2 eV off. The work and the dipole are unchecked. About a fifth of the library was added after this comparison: most of its magnets, ordered alloys and semimetals, every crystal of over 24 atoms, and those with Pr, Nd or a noble gas.", "properties": {"valence offset": {"bar": "missed, with a mean error in a change of 0.92 eV, against a bar of 0.35 and 1.76 for predicting no change", "least_change_taken_as_resolved": "0.95 eV"}, "conduction offset": {"bar": "missed, with a mean error in a change of 0.70 eV, against a bar of 0.35 and 1.42 for predicting no change", "least_change_taken_as_resolved": "0.95 eV"}}}, "known_limit": "Our DFT code often warns that a k-mesh, which is shifted off Γ, lacks the crystal's symmetry. For 107 bulk crystals with that warning, the HSE06 gaps were within 0.1 eV of VASP's. Its effect on the slabs is untested.", "warnings": ["Nothing tests how far the two crystals would react in time, or whether this interface could be grown. Other faces, endings or oxygen contents can give very different values."], "caution": "Some of these results are doubtful; see the notes after them.", "substrate": {"formula": "CuInTe2", "space_group": "I-42d", "lattice_lengths_A": [6.209, 6.209, 12.407], "face": "(110)", "cells_in_the_ending": 1, "outer_planes_before_relaxing": "CuInTe, Te at 0.3 Å, CuInTe at 2.3 Å, Te at 2.5 Å", "on_the_relaxed_bare_face": "each element's outermost atom lies at a depth of 0.0 Å for Te, 0.9 Å for Cu and 0.9 Å for In", "hse06_gap_eV": 0.83, "r2scan_rvv10_gap_without_spin_orbit_coupling_eV": 0.46, "spin_orbit_coupling_included": true, "bare_ionisation_energy_eV": 5.0, "bare_electron_affinity_eV": 4.17}, "film": {"formula": "TaRuSb", "space_group": "F-43m", "lattice_lengths_A": [6.141, 6.141, 6.141], "face": "(110)", "cells_in_the_ending": 1, "outer_planes_before_relaxing": "TaRuSb, TaRuSb at 2.2 Å", "on_the_relaxed_bare_face": "each element's outermost atom lies at a depth of 0.0 Å for Sb, 0.4 Å for Ru and 0.4 Å for Ta", "note": "The lattice lengths are the unstrained crystal's, and the bare levels the strained film's.", "hse06_gap_eV": 1.25, "r2scan_rvv10_gap_without_spin_orbit_coupling_eV": 0.86, "spin_orbit_coupling_included": true, "bare_ionisation_energy_eV": 4.79, "bare_electron_affinity_eV": 3.54}, "fit": "2 cells of TaRuSb(110) on 1 of CuInTe₂(110), with [1-12] along [1-11], in 54.5 Å² and 110 atoms; the film is strained by +1.1% and +1.0% in the plane and −1.0% along its normal", "values": {"valence_offset_eV": 0.11, "conduction_offset_eV": 0.53, "work_of_separation_J_per_m2": 2.08, "shortest_distance_across_A": 2.57, "interface_dipole_eV": -0.11, "alignment": "between types I and II, as the two valence edges are nearly level"}, "standard_errors": {}, "definitions": {"valence_offset_eV": "The film's valence edge less the substrate's.", "conduction_offset_eV": "The film's conduction edge less the substrate's.", "work_of_separation_J_per_m2": "The energy to part the interface into two relaxed slabs, with the film still strained.", "shortest_distance_across_A": "The shortest distance between an atom of the substrate and one of the film.", "interface_dipole_eV": "How far joining raises the film's levels against the substrate's, from where a common vacuum level puts them."}, "search": ["the learned potential PET-MAD, with D3's dispersion, relaxed 32 placings, and has a work of separation of 2.15 J/m² for this one", "CuInTe₂ ends, before relaxing and in one cell of its face, in CuInTe, Te at 0.3 Å, CuInTe at 2.3 Å, Te at 2.5 Å", "TaRuSb ends, before relaxing and in one cell of its face, in TaRuSb, TaRuSb at 2.2 Å"], "other_endings": [], "bonding": "shortest distance across 2.57 Å (Sb–Cu, the film's atom first); contacts within 1.17 times their covalent radii and 0.7 Å of both atoms' shortest: Sb–Cu 1.8 per nm² at 2.57 Å, Ta–Cu 1.8 per nm² at 2.64 Å, Ru–Te 3.7 per nm² at 2.68–2.73 Å, Ru–In 1.8 per nm² at 2.74 Å, Sb–In 1.8 per nm² at 2.81 Å, Ta–Te 7.3 per nm² at 2.90–3.13 Å", "structure": {"cell_A": [[7.6, 0.0, 0.0], [-2.527, 7.167, 0.0], [0.0, 0.0, 60.48]], "symbols": "Te Cu In Te Te Cu In Te Te Cu In Te Te Cu In Te Te Cu In Te Te Cu In Te Te Cu In Te Te Cu In Te Te Cu In Te Te Cu In Te Te Cu In Te Ta Ru Sb Ta Ru Sb Ta Ru Sb Ta Ru Sb Ta Ru Sb Ta Ru Sb Ta Ru Sb Ta Ru Sb Ta Ru Sb Ta Ru Sb Ta Ru Sb Ta Ru Sb Ta Ru Sb Ta Ru Sb Ta Ru Sb Ta Ru Sb Ta Ru Sb Ta Ru Sb Ta Ru Sb Ta Ru Sb Ta Ru Sb Ta Ru Sb", "substrate_atoms": 44, "positions_from_the_learned_potential_A": [[-0.02, 2.8, 7.41], [2.16, 3.86, 8.22], [7.07, 0.18, 8.23], [2.29, 6.18, 7.3], [3.76, 2.51, 9.63], [1.48, 7.07, 9.56], [-1.27, 3.65, 9.76], [-1.06, 6.42, 9.93], [2.63, 6.36, 11.78], [-2.52, 7.16, 11.92], [2.54, 3.55, 11.93], [-0.08, 2.56, 12.08], [-1.35, 6.15, 13.98], [6.34, 3.58, 14.13], [3.8, 0.0, 14.13], [3.89, 2.81, 14.28], [0.09, 2.81, 16.17], [2.54, 3.58, 16.32], [7.6, 0.0, 16.32], [2.45, 6.15, 16.47], [3.72, 2.56, 18.37], [3.8, 0.0, 18.52], [6.34, 3.58, 18.52], [-1.17, 6.39, 18.67], [2.63, 6.39, 20.56], [7.6, 0.0, 20.71], [2.54, 3.58, 20.71], [-0.08, 2.56, 20.86], [-1.35, 6.15, 22.76], [6.34, 3.58, 22.91], [3.8, 0.0, 22.91], [3.89, 2.81, 23.06], [0.18, 2.8, 24.88], [2.6, 3.62, 25.12], [5.03, 7.17, 25.06], [2.41, 6.18, 25.29], [3.67, 2.59, 27.21], [3.67, 0.04, 27.28], [6.34, 3.48, 27.15], [-1.29, 6.35, 27.45], [2.14, 6.23, 29.47], [4.78, 7.01, 29.45], [4.22, 4.19, 29.54], [-0.1, 2.5, 29.58], [0.85, 4.35, 52.88], [0.89, 7.01, 52.88], [3.32, 2.61, 53.18], [2.13, 0.76, 50.94], [2.08, 3.48, 50.87], [-0.38, 2.54, 50.8], [0.84, 4.36, 48.69], [0.85, 7.04, 48.71], [3.4, 2.55, 48.74], [2.11, 0.77, 46.58], [2.11, 3.46, 46.58], [-0.4, 2.55, 46.58], [0.85, 4.36, 44.43], [0.85, 7.04, 44.43], [3.4, 2.55, 44.43], [2.11, 0.77, 42.29], [2.11, 3.46, 42.28], [-0.4, 2.55, 42.28], [0.85, 4.36, 40.14], [0.85, 7.04, 40.14], [3.4, 2.55, 40.13], [2.11, 0.77, 37.99], [2.11, 3.46, 37.99], [-0.4, 2.55, 37.98], [0.84, 4.36, 35.87], [0.84, 7.04, 35.87], [3.4, 2.56, 35.84], [2.12, 0.75, 33.74], [2.09, 3.48, 33.72], [-0.4, 2.56, 33.7], [0.91, 4.35, 31.55], [0.93, 6.99, 31.73], [3.29, 2.45, 31.61], [5.91, 0.77, 52.88], [5.96, 3.43, 52.88], [-1.75, 6.19, 53.18], [4.67, 4.34, 50.94], [4.61, 7.07, 50.87], [2.15, 6.12, 50.8], [5.9, 0.78, 48.69], [5.92, 3.46, 48.71], [-1.67, 6.14, 48.74], [4.65, 4.36, 46.58], [4.65, 7.04, 46.58], [2.13, 6.14, 46.58], [5.91, 0.77, 44.43], [5.91, 3.46, 44.43], [-1.67, 6.14, 44.43], [4.65, 4.36, 42.29], [4.65, 7.04, 42.28], [2.13, 6.14, 42.28], [5.91, 0.77, 40.14], [5.91, 3.46, 40.14], [-1.67, 6.14, 40.13], [4.65, 4.36, 37.99], [4.65, 7.04, 37.99], [2.13, 6.14, 37.98], [5.91, 0.78, 35.86], [5.91, 3.46, 35.84], [-1.68, 6.13, 35.84], [4.66, 4.35, 33.67], [4.65, 7.06, 33.69], [2.18, 6.12, 33.78], [5.92, 0.78, 31.58], [5.9, 3.45, 31.57], [-1.6, 6.18, 31.56]], "relaxed_positions_A": [[-0.02, 2.8, 7.41], [2.16, 3.86, 8.22], [7.07, 0.18, 8.23], [2.29, 6.18, 7.3], [3.76, 2.51, 9.63], [1.48, 7.07, 9.56], [-1.27, 3.65, 9.76], [-1.06, 6.42, 9.93], [2.63, 6.36, 11.78], [-2.52, 7.16, 11.92], [2.54, 3.55, 11.93], [-0.08, 2.56, 12.08], [-1.35, 6.15, 13.98], [6.34, 3.58, 14.13], [3.8, 0.0, 14.13], [3.89, 2.81, 14.28], [0.09, 2.81, 16.17], [2.54, 3.58, 16.32], [7.6, 0.0, 16.32], [2.45, 6.15, 16.47], [3.72, 2.56, 18.37], [3.8, 0.0, 18.52], [6.34, 3.58, 18.52], [-1.17, 6.39, 18.67], [2.63, 6.39, 20.56], [7.6, 0.0, 20.71], [2.54, 3.58, 20.71], [-0.08, 2.56, 20.86], [-1.35, 6.15, 22.76], [6.34, 3.58, 22.91], [3.8, 0.0, 22.91], [3.89, 2.81, 23.06], [0.16, 2.8, 24.87], [2.59, 3.64, 25.12], [5.04, 7.16, 25.09], [2.4, 6.19, 25.28], [3.66, 2.65, 27.22], [3.67, 0.08, 27.25], [6.34, 3.49, 27.16], [-1.29, 6.36, 27.48], [2.16, 6.25, 29.4], [4.77, 7.02, 29.47], [4.19, 4.22, 29.61], [-0.08, 2.5, 29.55], [0.87, 4.33, 52.91], [0.91, 6.99, 52.91], [3.34, 2.58, 53.21], [2.15, 0.73, 50.96], [2.1, 3.46, 50.9], [-0.36, 2.51, 50.83], [0.86, 4.34, 48.72], [0.87, 7.02, 48.74], [3.42, 2.53, 48.77], [2.13, 0.75, 46.61], [2.13, 3.44, 46.61], [-0.38, 2.53, 46.61], [0.87, 4.33, 44.46], [0.87, 7.02, 44.46], [3.42, 2.53, 44.46], [2.13, 0.75, 42.32], [2.13, 3.44, 42.31], [-0.38, 2.53, 42.31], [0.87, 4.33, 40.17], [0.87, 7.02, 40.16], [3.42, 2.53, 40.16], [2.13, 0.75, 38.02], [2.13, 3.44, 38.02], [-0.38, 2.53, 38.01], [0.86, 4.33, 35.88], [0.87, 7.02, 35.89], [3.42, 2.53, 35.86], [2.15, 0.71, 33.73], [2.12, 3.45, 33.72], [-0.38, 2.53, 33.72], [0.96, 4.32, 31.55], [0.98, 6.93, 31.71], [3.3, 2.42, 31.59], [5.93, 0.74, 52.91], [5.98, 3.4, 52.91], [-1.73, 6.16, 53.21], [4.69, 4.32, 50.96], [4.63, 7.04, 50.9], [2.17, 6.1, 50.83], [5.92, 0.75, 48.72], [5.94, 3.43, 48.74], [-1.65, 6.11, 48.77], [4.67, 4.33, 46.61], [4.67, 7.02, 46.61], [2.15, 6.11, 46.61], [5.93, 0.75, 44.46], [5.93, 3.44, 44.46], [-1.65, 6.11, 44.46], [4.67, 4.33, 42.32], [4.67, 7.02, 42.31], [2.15, 6.11, 42.31], [5.93, 0.75, 40.17], [5.93, 3.44, 40.16], [-1.65, 6.11, 40.16], [4.67, 4.33, 38.02], [4.67, 7.02, 38.02], [2.15, 6.11, 38.01], [5.94, 0.75, 35.87], [5.94, 3.43, 35.86], [-1.66, 6.1, 35.87], [4.68, 4.32, 33.67], [4.68, 7.02, 33.7], [2.2, 6.09, 33.8], [5.96, 0.74, 31.57], [5.93, 3.42, 31.58], [-1.58, 6.16, 31.54]], "largest_force_eV_per_A": 0.02}, "notes_on_the_results": {"warnings": ["Alone, the slab of TaRuSb has states deep in its gap, as a face that isn't fully reconstructed does. Its bare levels, the dipole and the work may therefore be far from a real surface's, and so may the line-up where the crystals hardly bond.", "The joined cell has rearranged, moving an atom of In in CuInTe₂ by 1.8 Å, and another search could end elsewhere."]}, "run_times": ["structure search with the learned potential PET-MAD and D3 (110 atoms): 150 s on 16 vCPUs (AMD EPYC).", "r²SCAN+rVV10 potentials and edges of a bulk crystal in our DFT code, 2 runs (3 to 8 atoms): 5 to 7 s each on 16 vCPUs (AMD EPYC).", "HSE06 band edges of a bulk crystal in our DFT code, 2 runs (3 to 8 atoms): 8 to 14 s each on 16 vCPUs (AMD EPYC).", "r²SCAN+rVV10 relaxation of a slab in our DFT code, 3 runs (44 to 110 atoms): 46 to 675 s each on 16 vCPUs (AMD EPYC, Intel Xeon).", "r²SCAN+rVV10 single point of a slab in our DFT code, 3 runs (44 to 110 atoms): 50 to 769 s each on 16 vCPUs (AMD EPYC, Intel Xeon)."]}